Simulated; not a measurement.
{"property": "segregation of a dopant, solute or vacancy to a planar fault", "host": "ZnO", "host_structure": "wurtzite", "fault": "I2 stacking fault on (0 0 0 1)", "guest": "Li on a site of Zn, at a charge of −1", "series": ["Guests on sites of Zn at the I2 stacking fault on (0 0 0 1) in wurtzite ZnO"], "definition": "A segregation energy is that of the cell with the guest at a site, less that with it at the reference, 12.7 Å from the fault's middle. A negative one means that the fault binds the guest. The cell has a uniform background of opposite charge, and no free carriers. The record is for this charge alone, which needn't be the stable one. The fault is polar: in r²SCAN an electron's potential energy steps by −0.168 eV across it, as the height rises towards the cation face. So a negative guest lies 0.168 eV higher anywhere below the fault, until free carriers screen the step. Its energies are shifted to count from the crystal on the other side, with the repeated cell's own field taken out. Every method takes r²SCAN's step, so they agree more than they otherwise would.", "method": "r²SCAN, with plane waves and PAW, in a fixed periodic cell of 240 sites, in which the faults lie 26 Å apart and the guest 11.2 Å from its images. The learned potential PET-MAD, which knows no charge, relaxed 24 starts, with the guest or its neighbours pushed off each site. r²SCAN relaxed every atom, from each ideal site, shaken and without symmetry. The plane waves faded out smoothly about a cutoff of 540 eV, with Gaussian smearing of 0.01 eV, and energies are taken to zero width. The k-mesh was 2×2×1, shifted off Γ. The DFT code's search for lower electronic states ran on each final structure, and included magnetic ones. HSE06 and PBEsol repeated the main sites as single points on r²SCAN's structures, at 510 and 510 eV. The structures were scaled by 0.999 for PBEsol, which brings the pure host to that functional's own volume. There is no spin–orbit coupling, and no vibration or temperature. Neighbours are listed out to 2.40 Å, or to 1.22 times the nearest one's distance if that is more.", "known_errors": "No segregation energy has been checked against a measurement. Wider or longer cells moved ten guests' energies by 0.003 eV (3%) on average, and at most by 0.019. A search with about three times the starts, and harder shakes, changed one of 32 cases drawn at random by over 0.01 eV: an interstitial H, by 0.08. None of those guests had a lone pair.", "segregation_energy_on_the_site_nearest_the_fault's_middle_eV": {"r2SCAN": 0.076, "HSE06": 0.079, "PBEsol": 0.075}, "agreement": "The methods agree on the sign. They span 0.004, or 5% of their mean size.", "lowest_site_near_the_fault": {"height_ang": 2.93, "segregation_energy_eV": {"r2SCAN": 0.009, "HSE06": 0.002, "PBEsol": 0.015}}, "sites": [{"height_ang": 0.32, "segregation_energy_eV": {"r2SCAN": 0.076, "HSE06": 0.079, "PBEsol": 0.075}, "r2SCAN": {"without_the_guest": {"stacking": "cubic", "neighbours_ang": "3 O at 1.972, 1 O at 1.982", "bader_charge_e": 1.28}, "neighbours_ang": "3 O at 1.976, 1 O at 1.986", "move_off_the_site_ang": 0.02, "bader_charge_e": 0.89, "gap_on_a_mesh_that_misses_the_band_edges_eV": 1.66}}, {"height_ang": -2.3, "segregation_energy_eV": {"r2SCAN": 0.154, "HSE06": 0.165, "PBEsol": 0.148}, "r2SCAN": {"without_the_guest": {"stacking": "cubic", "neighbours_ang": "3 O at 1.972, 1 O at 1.982", "bader_charge_e": 1.29}, "neighbours_ang": "3 O at 1.975, 1 O at 1.987", "move_off_the_site_ang": 0.01, "bader_charge_e": 0.89, "gap_on_a_mesh_that_misses_the_band_edges_eV": 1.59}}, {"height_ang": 2.93, "segregation_energy_eV": {"r2SCAN": 0.009, "HSE06": 0.002, "PBEsol": 0.015}, "r2SCAN": {"without_the_guest": {"stacking": "hexagonal", "neighbours_ang": "3 O at 1.972, 1 O at 1.977", "bader_charge_e": 1.28}, "neighbours_ang": "4 O at 1.975", "move_off_the_site_ang": 0.02, "bader_charge_e": 0.89, "gap_on_a_mesh_that_misses_the_band_edges_eV": 1.7}}, {"height_ang": -4.91, "segregation_energy_eV": {"r2SCAN": 0.172}, "r2SCAN": {"without_the_guest": {"stacking": "hexagonal", "neighbours_ang": "3 O at 1.971, 1 O at 1.977", "bader_charge_e": 1.29}, "neighbours_ang": "4 O at 1.975", "move_off_the_site_ang": 0.01, "bader_charge_e": 0.89, "gap_on_a_mesh_that_misses_the_band_edges_eV": 1.55}}, {"height_ang": 10.75, "segregation_energy_eV": {"r2SCAN": 0.0}, "r2SCAN": {"without_the_guest": {"stacking": "hexagonal", "neighbours_ang": "3 O at 1.971, 1 O at 1.977", "bader_charge_e": 1.29}, "neighbours_ang": "3 O at 1.974, 1 O at 1.980", "move_off_the_site_ang": 0.02, "bader_charge_e": 0.89, "gap_on_a_mesh_that_misses_the_band_edges_eV": 1.6}}, {"height_ang": -12.73, "role": "the reference", "stands_at_eV": 0.168, "r2SCAN": {"without_the_guest": {"stacking": "hexagonal", "neighbours_ang": "3 O at 1.971, 1 O at 1.977", "bader_charge_e": 1.29}, "neighbours_ang": "3 O at 1.974, 1 O at 1.980", "move_off_the_site_ang": 0.02, "bader_charge_e": 0.89, "gap_on_a_mesh_that_misses_the_band_edges_eV": 1.57}}], "clean_fault_r2SCAN": {"energy_mJ_per_m2": 68.4, "expansion_along_the_normal_ang": 0.025, "volume_for_each_site_ang3": 11.82}, "perfect_crystal_r2SCAN": {"space_group": "P6_3mc (186)", "unstrained_cell_to_which_the_indices_refer": {"a_ang": 3.236, "b_ang": 3.236, "c_ang": 5.212, "alpha": 90.0, "beta": 90.0, "gamma": 120.0}, "bulk_modulus_at_fixed_shape_and_sites_GPa": 150, "unstrained_gap_eV": 1.26}, "structures_r2SCAN": {"about": "The atoms are those nearest the guest, in Å from it, with z along the fault's normal.", "cell_ang": [[9.707, -5.604, 0.0], [0.0, 11.208, 0.0], [-1.618, -0.934, 26.083]], "at_a_height_of_0.32_ang": ["Li 0.000 0.000 0.000", "O -1.619 -0.935 -0.639", "O 0.000 1.870 -0.639", "O 1.620 -0.935 -0.639", "O 0.000 0.000 1.986", "Zn 1.590 0.918 2.562", "Zn 0.000 -1.836 2.562", "Zn -1.591 0.918 2.562", "Zn -1.601 -0.924 -2.571", "Zn 0.001 1.850 -2.571", "Zn 1.602 -0.924 -2.571", "Zn 1.590 2.768 -0.018", "Zn 3.192 -0.007 -0.018", "Zn -1.602 -2.761 -0.018", "Zn 1.602 -2.761 -0.018", "Zn -3.192 -0.007 -0.018", "Zn -1.590 2.767 -0.018"], "at_the_reference": ["Li 0.000 0.000 0.000", "O -1.620 -0.936 -0.630", "O 0.000 1.871 -0.630", "O 1.621 -0.936 -0.630", "O 0.000 0.000 1.980", "Zn -1.590 -0.918 2.554", "Zn 1.590 -0.918 2.554", "Zn 0.000 1.835 2.554", "Zn -1.598 -0.923 -2.559", "Zn 1.599 -0.923 -2.559", "Zn 0.000 1.845 -2.559", "Zn 1.592 2.768 -0.011", "Zn 3.193 -0.006 -0.011", "Zn -1.602 -2.762 -0.011", "Zn 1.602 -2.762 -0.011", "Zn -3.193 -0.006 -0.011", "Zn -1.591 2.768 -0.011", "O 0.000 0.000 -3.270"]}, "run_times": ["r²SCAN relaxation of the perfect crystal, in the DFT code (4 atoms): 13 s on 8 vCPUs (AMD EPYC).", "r²SCAN relaxation of a fault, with single points of it and of the perfect crystal, in the DFT code, 2 runs (20 to 36 atoms): 61 to 100 s each on 16 vCPUs (AMD EPYC).", "a search of a guest's sites and forms on the learned potential PET-MAD (240 atoms): 131 s on 16 vCPUs (Intel Xeon).", "r²SCAN runs of the wide cell without a guest, in the DFT code, 2 runs (240 atoms): 57 to 207 s each on 16 vCPUs (AMD EPYC, Intel Xeon).", "r²SCAN relaxation and single point of a guest at one site, in the DFT code, 6 runs (240 atoms): 569 to 2,719 s each on 16 vCPUs (AMD EPYC, Intel Xeon).", "HSE06 single points on r²SCAN's structures, in the DFT code (240 atoms): 114 s on one H100.", "PBEsol search for the perfect crystal's volume, in the DFT code (4 atoms): 4 s on 8 vCPUs (AMD EPYC).", "PBEsol single points on r²SCAN's structures, in the DFT code, 4 runs (240 atoms): 268 to 563 s each on 16 vCPUs (AMD EPYC 9755, Intel Xeon, Intel Xeon 6975P-C)."]}